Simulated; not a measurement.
{"film": "amorphous In–Ga–Zn oxide (In:Ga:Zn = 1:4:1)", "defect": "one H in an oxygen vacancy", "series": "Single H atoms in oxygen vacancies in amorphous In–Ga–Zn oxide (In:Ga:Zn = 1:4:1), from site to site", "method": "Plane-wave PAW DFT in our DFT code, at the one k-point (¼, ¼, ¼) and at the film's own fixed lattice. r²SCAN found the structures, with the middle of a smooth cutoff at 330 eV in the searches and then at 540 eV. HSE06, DD-PBE0 and HISS are single points at those structures, at 510 eV. DD-PBE0 has 1/ε∞ = 0.294 of exact exchange, by the film's calculated ε∞, and HISS is a double range-separated hybrid. An even number of electrons was relaxed without spin, and then tested for a lower magnetic state in r²SCAN, but in the hybrids only at saddles with a narrow gap. \"HSE06, relaxed\" is no single point, but has each structure converged again in HSE06. At each charge DFT relaxed starting structures about the site, and for a full shell that stayed there a learned potential proposed more. The lowest form at the site was taken, which needn't be the lowest in the cell. Where hops were searched, it then settled, step by step, into any lower minimum that it reaches with its electrons kept, either over less than 0.2 eV or, if that minimum is no hop away, by a way no higher than its lowest hop. Values are for the settled form unless they say otherwise. Only forms with the H on metal were searched, and a hydroxyl beside trapped electrons may lie lower. Further electrons count as the defect's if a metal within 4.2 Å of the H has a good share of them, so their trap may be a new bond beside it. Some starts at −1 moved metals or an O by 1 to 3 Å to make room for one, and how fast such a form arises is unknown. The learned potential followed up only the first round of those starts, and only where that gave a new or lower form. A hop moves an O or H by over 1.5 Å to another site, or changes what an H is bonded to. It keeps any trapped electrons at every minimum and saddle on its way, and in r²SCAN has a barrier back of at least 0.15 eV. Its barrier is r²SCAN's highest saddle over the start, with no zero-point energy or correction for images. Where it has several, those within 0.1 eV of that one were tested too, and some lower ones, as where its prefactor is large. Its rate adds the waiting time over any of them that lengthens the wait by a quarter or more in some method. An untested one may still be the slowest. A rate is along that one way, and counts no time in any minimum but the start. A hop's end may fall further. A single hop may be undone, so these aren't the activation energies of diffusion. Climbing-image nudged elastic bands (NEBs) ran towards the likeliest neighbouring minima. A saddle was sought at each hump, and any that converged was relaxed down both sides, until saddles, or NEBs with no hump, joined the two ends, or a few rounds had run. The lowest hops found are given, with each sort of end in turn. Rates are from harmonic transition-state theory with quantum modes and no thermal expansion, times Skodje and Truhlar's tunnelling factor for a parabolic barrier. A prefactor is one saddle's rate divided by exp(−barrier/kT), so it includes the zero-point energy, which the barrier leaves out. Every method's rate has r²SCAN's prefactor, in which any other mode within 15 cm⁻¹ of zero counts as 15. The modes are the whole cell's, at the lower cutoff. Structures and charges are r²SCAN's. In, Ga and Zn count as bonded to O within 2.65, 2.35 and 2.5 Å, and to H within 2.45, 2.2 and 2.25. A bond to O is broken or made if it passes that by 0.15 Å on both sides. Coordinates are in Å from the O, the vacant site, the H or the middle of two H.", "film's_making": "The film is modelled by 8 cubic, periodic and stoichiometric cells of 174 atoms, with no surface and no hydrogen of their own. A learned potential cooled each from a melt, at 10 K/ps from 1,900 to 700 K, at no pressure. r²SCAN relaxed the cells to zero pressure, though a cube keeps a shear stress of about 1 GPa, and aged them: it put a vacancy (neutral, and +2) or a proton at each O, or a hydride beside each metal atom, relaxed, undid that and relaxed again, and kept any form that was over 0.04 eV lower with no O–O or metal–metal bond. A wider search can still find lower ones. A sputtered or ALD film isn't made so, and its structure may differ.", "known_errors": "At 34 sites r²SCAN's search was repeated with twice the effort and another seed. Of their 50 lowest barriers, 37 stayed within 0.05 eV. The rest moved by a median of 24%, and three several-fold, mostly as the defect began in another form. At the full cutoff and with opposite finite differences, 12 hops' r²SCAN prefactors moved by 0.08 of a decade (root mean square; 20%), but the harmonic approximation itself wasn't tested. Converged again in cells eight times as large, in r²SCAN at the lower cutoff, 61 barriers moved by 0.10 eV (root mean square; 12% of their mean), and most where the defect rearranges the film widely. Nine more had saddles whose filled level lay over r²SCAN's conduction edge or within 0.3 eV of it, and at least four of those ionised. Even with their electrons kept at the defect, the nine fell by 25% on average (17% in HSE06 at those structures), and two by over 75%. At the same structures, 31 r²SCAN barriers differed in VASP by 0.05 eV (root mean square; 6%). Against the RPA at the same structures, 36 barriers of defects with H were on average 12% lower in r²SCAN, and 7 to 8% in HSE06 and DD-PBE0, while HISS's scattered by 12%. For 24 of bare vacancies, the root mean square difference was 5% in HSE06 and DD-PBE0, 10% in r²SCAN and 14% in HISS.", "lab_check": "We found no measured barrier or rate that is known to be this defect's, so these values are unchecked. Models of films' anneals and transistors' drift that were built on like calculations have missed their tests against measurements.", "cell": {"atoms": "In12 Ga48 Zn12 O102", "side_Å": 12.89, "film's_density_g/cm³": 5.53}, "site": "cell 7, site 89 (Ga2), an O that was chosen at random, apart from its cell's others", "charges": [{"charge": "+1", "start": {"vacant_O_site_in_the_perfect_film": {"its_metals_(and_how_many_O_each_has)": "Ga at 1.85 Å (5 O), Ga at 1.88 Å (5 O)", "Bader_charge_e": -1.32, "electron's_potential_energy_over_the_mean_at_O_eV": 0.58}, "hydrogen_is": "H on metal", "hydrogen": [{"nearest_O_Å": 2.68, "its_metals": "Ga at 1.60 Å (4 O)", "Bader_charge_e": -0.45}]}, "search": "36 relaxations at neighbouring places, 29 NEBs and 22 saddles", "ionising": "It can give electrons to the conduction band, as it becomes a hydroxyl. In r²SCAN the lowest such way found has its top 1.91 eV over the start. That is only an upper bound, and has no rate, since the band lies well over its true edge at this k-point.", "hops": [{"hop": "from H on metal to a hydroxyl", "saddles_on_the_way": 1, "H_moves_Å": [1.3], "film's_change": {"furthest_move": "O by 0.95 Å", "move_over_0.5_Å": "1 O and 1 Ga", "bonds_broken": "2 Ga–O"}, "saddle": {"its_unstable_mode_moves_most": "H", "hydrogen": [{"nearest_O_Å": 1.295, "next_O_Å": 2.85, "between_those_O_Å": 3.76, "nearest_O's_metals": "Ga at 1.83 Å (4 O), Zn at 1.94 Å (4 O), Ga at 2.33 Å (5 O)", "Bader_charge_e": 0.14}], "atoms_within_3.5_Å_of_the_moving_H_xyz": "H 0.00 0.00 0.00; O 0.38 -0.23 -1.22; Ga -0.74 0.82 1.50; Ga 1.45 1.24 -1.45; Zn 0.80 -2.12 -1.19; Zn -2.45 -1.26 -0.49; O -2.69 0.12 0.94; O -2.32 0.34 -1.76; Ga 0.29 -2.28 1.94; O -1.38 2.55 0.84; Ga -0.96 0.67 -2.90; O -1.54 -2.46 1.29; O -0.01 2.16 -2.34; O -1.26 -2.60 -1.43; O 3.14 -0.44 -0.56; O 0.78 1.61 2.70; O 1.94 -1.34 2.33; O 2.26 2.43 -0.39; O 0.74 -3.32 0.36", "imaginary_wavenumber_cm⁻¹": 1232}, "end": {"hydrogen_is": "a hydroxyl", "hydrogen": [{"nearest_O_Å": 0.98, "next_O_Å": 2.5, "between_those_O_Å": 2.82, "nearest_O's_metals": "Ga at 1.87 Å (4 O), Zn at 2.02 Å (4 O)", "Bader_charge_e": 0.54}], "trapped_electrons": {"of_the_highest_filled_level": "Ga with 4 O has 19% (and gains 0.66 e), Ga with 4 O has 16% (and gains 0.53 e)", "closest_of_those_metals": "Ga–Ga at 2.60 Å, against 3.00 in the perfect film"}}, "end_over_the_start_eV": {"r²SCAN": 0.88, "HSE06": 0.79, "DD-PBE0": 0.83, "HISS": 0.88, "HSE06, relaxed": 0.79}, "barrier_eV": {"r²SCAN": 1.39, "HSE06": 1.41, "DD-PBE0": 1.47, "HISS": 1.6, "HSE06, relaxed": 1.4}, "barrier's_range_across_methods": {"eV": 0.21, "percent_of_their_mean": 14}, "zero-point_change_eV": -0.07, "rates": {"100 °C": {"prefactor_THz": 760.0, "log10_of_the_rate_per_second": {"r²SCAN": -3.9, "HSE06": -4.1, "DD-PBE0": -5.0, "HISS": -6.7, "HSE06, relaxed": -4.0}, "range_in_decades": 2.8, "H's_rate_over_D's": 3.5}, "250 °C": {"prefactor_THz": 270.0, "log10_of_the_rate_per_second": {"r²SCAN": 1.1, "HSE06": 0.9, "DD-PBE0": 0.3, "HISS": -1.0, "HSE06, relaxed": 0.9}, "range_in_decades": 2.0, "H's_rate_over_D's": 2.1}, "400 °C": {"prefactor_THz": 190.0, "log10_of_the_rate_per_second": {"r²SCAN": 3.9, "HSE06": 3.7, "DD-PBE0": 3.3, "HISS": 2.3, "HSE06, relaxed": 3.8}, "range_in_decades": 1.6, "H's_rate_over_D's": 1.8}}}, {"hop": "from H on metal to a hydroxyl", "saddles_on_the_way": 2, "H_moves_Å": [1.37], "film's_change": {"furthest_move": "O by 1.15 Å", "move_over_0.5_Å": "2 O and 1 Ga", "bonds_broken": "1 Ga–O and 1 Zn–O", "bonds_made": "1 In–O"}, "saddle": {"its_unstable_mode_moves_most": "H", "hydrogen": [{"nearest_O_Å": 1.297, "next_O_Å": 2.5, "between_those_O_Å": 2.8, "nearest_O's_metals": "Ga at 1.81 Å (4 O), In at 2.10 Å (5 O)", "Bader_charge_e": 0.11}], "atoms_within_3.5_Å_of_the_moving_H_xyz": "H 0.00 0.00 0.00; O 0.98 0.71 -0.45; Ga -1.41 0.29 0.97; Ga 0.95 0.53 -2.25; O 0.23 1.14 2.21; O -1.93 2.01 0.22; O 1.42 -1.79 1.62; Ga 2.63 -0.87 0.45; In 1.42 2.25 0.92; Ga -0.27 -2.66 1.22; O 0.35 -1.07 -2.95; O 2.76 -1.00 -1.34; O -3.21 -0.38 0.32; O 2.85 0.67 1.53; Zn 0.26 -2.73 -1.93; O -0.53 1.55 -2.97", "imaginary_wavenumber_cm⁻¹": 1173}, "end": {"hydrogen_is": "a hydroxyl", "hydrogen": [{"nearest_O_Å": 0.98, "next_O_Å": 2.4, "between_those_O_Å": 2.83, "nearest_O's_metals": "Ga at 1.83 Å (4 O), In at 2.13 Å (5 O)", "Bader_charge_e": 0.53}], "trapped_electrons": {"of_the_highest_filled_level": "Ga with 4 O has 18% (and gains 0.57 e), Ga with 4 O has 18% (and gains 0.62 e)", "closest_of_those_metals": "Ga–Ga at 2.60 Å, against 3.00 in the perfect film"}}, "end_over_the_start_eV": {"r²SCAN": 1.06, "HSE06": 1.05, "DD-PBE0": 1.09, "HISS": 1.18, "HSE06, relaxed": 1.03}, "barrier_eV": {"r²SCAN": 1.69, "HSE06": 1.77, "DD-PBE0": 1.84, "HISS": 2.0, "HSE06, relaxed": 1.77}, "barrier's_range_across_methods": {"eV": 0.31, "percent_of_their_mean": 17}, "zero-point_change_eV": -0.06, "rates": {"100 °C": {"prefactor_THz": 280.0, "log10_of_the_rate_per_second": {"r²SCAN": -8.4, "HSE06": -9.5, "DD-PBE0": -10.4, "HISS": -12.6, "HSE06, relaxed": -9.5}, "range_in_decades": 4.2, "H's_rate_over_D's": 3.1}, "250 °C": {"prefactor_THz": 120.0, "log10_of_the_rate_per_second": {"r²SCAN": -2.2, "HSE06": -3.0, "DD-PBE0": -3.7, "HISS": -5.2, "HSE06, relaxed": -3.0}, "range_in_decades": 3.0, "H's_rate_over_D's": 2.0}, "400 °C": {"prefactor_THz": 86.0, "log10_of_the_rate_per_second": {"r²SCAN": 1.3, "HSE06": 0.7, "DD-PBE0": 0.1, "HISS": -1.0, "HSE06, relaxed": 0.7}, "range_in_decades": 2.3, "H's_rate_over_D's": 1.7}}}, {"hop": "from H on metal to a hydroxyl", "saddles_on_the_way": 1, "H_moves_Å": [2.87], "film's_change": {"furthest_move": "Ga by 0.72 Å", "move_over_0.5_Å": "1 Ga and 1 Zn", "bonds_broken": "1 Ga–O"}, "saddle": {"its_unstable_mode_moves_most": "H", "hydrogen": [{"nearest_O_Å": 1.328, "next_O_Å": 2.21, "between_those_O_Å": 2.78, "nearest_O's_metals": "Ga at 1.99 Å (5 O), Ga at 2.05 Å (5 O), Ga at 2.12 Å (6 O), Zn at 2.47 Å (5 O)", "its_metals": "Ga at 1.92 Å (4 O), Ga at 1.97 Å (5 O)", "Bader_charge_e": 0.06}], "atoms_within_3.5_Å_of_the_moving_H_xyz": "H 0.00 0.00 0.00; O -0.56 -1.20 0.13; Ga 0.19 1.87 0.40; Ga 1.35 -1.15 0.86; O -1.80 1.26 -0.28; Zn -1.58 -0.07 -1.81; O 0.43 -1.06 2.52; O 1.68 -2.14 -0.76; Ga -0.18 -2.66 -1.16; O -0.69 1.84 2.17; O -0.31 -1.43 -2.58; Ga -1.28 -1.87 2.00; Zn 1.74 -1.00 -2.37; Ga -2.68 1.09 1.31; O 2.97 -0.19 1.23; Ga -0.01 0.54 3.30; O -2.30 -0.28 2.47", "imaginary_wavenumber_cm⁻¹": 1443}, "end": {"hydrogen_is": "a hydroxyl", "hydrogen": [{"nearest_O_Å": 0.982, "next_O_Å": 1.71, "between_those_O_Å": 2.65, "nearest_O's_metals": "Ga at 1.97 Å (5 O), Ga at 2.03 Å (6 O), Ga at 2.22 Å (4 O)", "Bader_charge_e": 0.61}], "trapped_electrons": {"of_the_highest_filled_level": "Ga with 4 O has 21% (and gains 0.62 e), Ga with 4 O has 21% (and gains 0.59 e)", "closest_of_those_metals": "Ga–Ga at 2.56 Å, against 3.00 in the perfect film"}}, "end_over_the_start_eV": {"r²SCAN": 0.43, "HSE06": 0.41, "DD-PBE0": 0.45, "HISS": 0.52, "HSE06, relaxed": 0.39}, "barrier_eV": {"r²SCAN": 1.71, "HSE06": 1.79, "DD-PBE0": 1.87, "HISS": 2.07, "HSE06, relaxed": 1.79}, "barrier's_range_across_methods": {"eV": 0.35, "percent_of_their_mean": 19}, "zero-point_change_eV": -0.09, "rates": {"100 °C": {"prefactor_THz": 1800.0, "log10_of_the_rate_per_second": {"r²SCAN": -7.9, "HSE06": -9.0, "DD-PBE0": -10.0, "HISS": -12.7, "HSE06, relaxed": -9.0}, "range_in_decades": 4.8, "H's_rate_over_D's": 6.1}, "250 °C": {"prefactor_THz": 330.0, "log10_of_the_rate_per_second": {"r²SCAN": -2.0, "HSE06": -2.7, "DD-PBE0": -3.5, "HISS": -5.4, "HSE06, relaxed": -2.8}, "range_in_decades": 3.4, "H's_rate_over_D's": 2.4}, "400 °C": {"prefactor_THz": 200.0, "log10_of_the_rate_per_second": {"r²SCAN": 1.5, "HSE06": 0.9, "DD-PBE0": 0.3, "HISS": -1.2, "HSE06, relaxed": 0.9}, "range_in_decades": 2.7, "H's_rate_over_D's": 1.9}}}]}], "note_on_the_runs": "A run of rough relaxations has up to four, with the time of all and the steps of the longest.", "run_times": ["rough r²SCAN relaxations of a search, in our DFT code, 9 runs (174 atoms): 194 to 466 s each on 8 vCPUs (AMD EPYC).", "rough r²SCAN bands, with their saddles and descents, in our DFT code, 29 runs (174 atoms): 71 to 1,448 s each on 8 vCPUs (AMD EPYC, Intel Xeon).", "r²SCAN saddle search and single point, in our DFT code, 4 runs (174 atoms): 204 to 645 s each on 8 vCPUs (AMD EPYC).", "single points in HSE06, DD-PBE0, HISS, with the search for lower states, in our DFT code, 6 runs (174 atoms): 41 to 55 s each on one H100.", "HSE06 saddle search and single point, in our DFT code, 3 runs (174 atoms): 31 to 34 s each on one H100.", "r²SCAN relaxation and single point, in our DFT code, 3 runs (174 atoms): 166 to 316 s each on 8 vCPUs (AMD EPYC, Intel Xeon).", "HSE06 relaxation and single point, in our DFT code, 3 runs (174 atoms): 26 to 34 s each on one H100.", "the whole cell's rough r²SCAN force constants, by finite differences, in our DFT code, 4 runs (174 atoms): 191 to 210 s each on one H100."]}